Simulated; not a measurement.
{"formula": "CaNiGa3", "space_group": "Cmcm", "property": "plasma frequency and Fermi velocity", "method": {"name": "r²SCAN", "program": "The DFT code and BoltzTraP2 26.3.1", "known_error": "In our tests on 28 metals, its plasma frequencies missed the measured ones by 13% in the median and were mostly too high, most of all in the magnets Fe and FeSn, at 1.7 and 2.6 times the measured."}, "notes": ["BoltzTraP2 interpolated the bands from 500 irreducible k-points. The sums over the Fermi surface are at 300 K, without spin–orbit coupling. The plasma frequency is Drude's, unscreened. All electrons are taken to have one mean free path λ, which isn't calculated. Correlations that make electrons heavier are left out."], "values": {"plasma_frequency_eV": 4.15, "rms_fermi_velocity_1e5_m_per_s": 6.5, "resistivity_times_mean_free_path_1e-16_ohm_m2": 19.5, "lowest_plasma_frequency_eV": 3.97, "highest_plasma_frequency_eV": 4.4, "resistivity_times_mean_free_path_along_best_axis_1e-16_ohm_m2": 18.4, "resistivity_times_mean_free_path_along_worst_axis_1e-16_ohm_m2": 21.0}, "structure": {"cell": {"a": 6.171, "b": 9.943, "c": 5.758}, "sites": [["Ca", "4c", 0, 0.2356, 0.25], ["Ni", "4c", 0, 0.9064, 0.25], ["Ga", "4c", 0, 0.6723, 0.25], ["Ga", "8e", 0.2725, 0, 0]], "relaxed_in": "r²SCAN", "starting_structure": "a guess, made by putting other elements into a known structure and scaling its cell"}, "ground_state": {"method": "r²SCAN", "program": "dft", "energy_above_hull_meV_per_atom": 33, "magnetic_order": "none"}, "notes_on_the_results": {"notes": ["The plasma frequency is 4.40 eV along c, 4.07 along a and 3.97 along b, with a root mean square of 4.15. On their own k-mesh, these sums have 0.28 states per eV and atom at the Fermi level.", "The resistivity times λ is 18.4 × 10⁻¹⁶ Ω m² along c, 19.3 along a and 21.0 along b, with a harmonic mean of 19.5."]}, "run_times": {"this_property": ["r²SCAN single point with band energies, 5 runs (10 atoms, 256 k-points): from 7 s (bands at 80 k-points) to 44 s (bands at 320 k-points) on 16 vCPUs, summing to 2.0 min.", "BoltzTraP2, band interpolation and Boltzmann transport, 3 runs (10 atoms, 6 bands): from 6 s (80 irreducible k-points) to 7 s (500 irreducible k-points) on 4 vCPUs (Intel Xeon), summing to 19 s.", "Together these used 33 vCPU-minutes."]}}